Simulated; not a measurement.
{"formula": "NaLuMo2O8", "space_group": "I-4", "property": "Bader charges", "method": {"name": "r²SCAN, with Bader's analysis of the density", "program": "our DFT code", "known_error": "In our tests on over 100 crystals, our DFT code's and VASP's mean charges of an element differed by 0.01 e in the median, and by about 0.3 e at most, in perchlorates, where our DFT code's match a calculation with all the electrons."}, "notes": ["A Bader charge is not an oxidation state: in a salt it's usually smaller, and in an alloy it also counts how the atoms share the space.", "Our own script averages the atoms' charges, and gives any maximum of the density on a bond between two like atoms of a non-metal or metalloid to those atoms.", "The remaining notes are on the crystal's structure and ground state.", "In a wide-gap oxide of Ti, V, Nb, Ta, Mo or W, the gap in r²SCAN is typically 0 to 15% below the measured edge of absorption, by our tests."], "structure": {"cell": {"a": 5.133, "c": 11.15}, "sites": [["Na", "2a", 0, 0, 0], ["Lu", "2c", 0, 0.5, 0.25], ["Mo", "2b", 0, 0, 0.5], ["Mo", "2d", 0, 0.5, 0.75], ["O", "8g", 0.1477, 0.2454, 0.4102], ["O", "8g", 0.1663, 0.747, 0.8314]], "relaxed_in": "r²SCAN", "starting_structure": "a guess, made by putting other elements into another crystal's structure, and relaxing or resizing it with learned potentials"}, "values": {"mean_charges_e": {"Na": 0.9, "Lu": 2.32, "Mo": 2.77, "O": -1.1}, "mean_basin_volumes_Å3": {"Na": 7.8, "Lu": 11.7, "Mo": 9.5, "O": 13.6}}, "ground_state": {"method": "r²SCAN", "program": "our DFT code", "energy_above_hull_meV_per_atom": 0, "magnetic_order": "none"}, "run_times": {"this_property": ["Our DFT code, r²SCAN single point with Bader charges (12 atoms, 256 k-points): 21 s on 4 vCPUs (Intel Xeon)."]}}